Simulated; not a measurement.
{"capacitor": "A film of polar (Pca2₁) Hf₀.₅Zr₀.₅O₂ (001), 8 cation planes thick, at the polar bulk's lattice, between Ti-ended TiN(111) electrodes, polarised upwards, with one O vacancy between cation planes 2 and 3, on a site that is fourfold in the bulk", "model": "It's a periodic stack at 0 K, which starts as one domain with abrupt, coherent interfaces, though the search may move their outermost anions. One slab of the electrode joins the film's top to the next image's bottom, which shorts the capacitor. The cell's area is 79.2 Å², each plane has 6 of the film's cations, and the electrodes are strained onto it. The alloy is one ordered arrangement, with the same composition in every layer, so its gap can differ from a random alloy's. Unless a change is named, the film starts stoichiometric, with each face ending in half of a plane of O, one for each outermost cation. Polarisation is counted from the cubic fluorite's, with every O kept between its two planes of cations.", "method": "Plane-wave PAW DFT in VASP 6.6.1 at 520 eV, with 2 irreducible k-points, Gaussian smearing of 0.15 eV and no spin. For each face the learned potential PET-MAD proposed structures, from a basin-hopping search of the registry and the outermost atoms' places, at one orientation of the electrode. Where it found several low ones, they were ranked by three DFT steps each, in a film of 6 cation planes whose middle was held as in the bulk. The whole stack's atoms and its third cell vector were then relaxed in r²SCAN+rVV10, with PET-MAD proposing the steps. Every other method is a single point on that structure. In that relaxed stack PET-MAD tried 6 anions to take. After three DFT steps its best starts had -0.03 eV (where the defect left its sort of site), 1.13 eV (where the defect left its sort of site), 0.09 eV (from the unrelaxed site), 0.39 eV, 0.15 eV and 0.00 eV (from the unrelaxed site) over the one that was relaxed in r²SCAN+rVV10, as a neutral cell. The defect repeats every 79 Å² (1.3×10¹⁴ cm⁻²), with its nearest image 5.2 Å away. A defect can trade electrons with the electrodes, and a charged one is then a sheet of charge, which can cost more than a dilute one would. The O goes to O₂ at 0 K, with no zero-point energy or correction of the molecule's binding. Where atoms took each other's sites, the defect is given where it ended. The emptied site is carried with the cation planes beside it. The bands' shifts are those of the electrostatic potential at the cations. A barrier is the distance from the Fermi level to the film's band edge, extrapolated to its outermost cations along the straight line of the electrostatic potential at its middle's atoms, whose slope is the field. In a polar (001) fluorite that line is fitted with a tail from each face, which falls to 31% a plane, so its field is the one that the middle would have without the faces' distortions. r²SCAN+rVV10's edges are those of a crystal that repeats the film's middle, on a Γ-centred mesh and without spin–orbit coupling. A layer's offset is null where it lacks a fifth or more of the bulk's anions.", "known_errors": "These energies have no measured values to be checked against. Faces of nearly the same energy can have very different barriers, and the search can miss a lower one. Between HfO₂, Hf₀.₅Zr₀.₅O₂ and ZrO₂ on one electrode, beyond the usual shift between those films, 30% of the barriers differed by over 0.25 eV (14% of their mean), and the worst by 2.5 eV, which can reverse the change on switching. So such a difference may come from the face that was found, and not from the film or electrode.", "numerical_checks": "The relaxation took 9 DFT points, and left a largest force of 0.039 eV/Å. A single point with spin, repeated with a tighter tolerance as it hadn't settled, ended with moments of up to 0.28 µB, on Ti, and an energy 0.116 eV a cell lower.", "the_film's_bulk": {"lattice": "stress-free", "atoms_in_its_cell": 12, "that_cell's_r²SCAN+rVV10_edges_A": [5.245, 5.035, 5.057], "angles_deg": [90.0, 90.0, 90.0], "gaps_eV": {"r²SCAN+rVV10": 4.59, "PBEsol": 4.03, "LDA": 3.97, "RPBE": 4.14, "TASK": 5.33, "HSE06": 5.75}, "the_polar_phase's_r²SCAN+rVV10_polarisation_across_the_film_uC_per_cm2": 54.7, "its_PBEsol_optical_permittivity": 5.22}, "the_electrodes": {"crystal": "rock-salt TiN", "face": "Ti-ended TiN(111)", "r²SCAN+rVV10_bulk_a_b_c_A": [4.222, 4.222, 4.222], "principal_strains_to_fit_the_film_percent": [1.4, 1.2], "atomic_planes": 7, "atoms_in_its_first_plane": {"Ti": 10}}, "energy_to_make_it_eV": {"r²SCAN+rVV10": 6.56, "PBEsol": 6.09, "LDA": 6.59, "RPBE": 5.51, "the_methods_agree_in_sign": "yes", "PBEsol_on_a_finer_k-mesh": 6.09, "r²SCAN+rVV10_with_spin": 6.55}, "without_the_defect": {"outcome": "It stays polar, with 90% of the bulk's polarisation across its middle, though at a face it became distorted.", "r²SCAN+rVV10_barriers_at_the_bottom_and_top_eV": {"for_electrons": [0.93, 0.39], "for_holes": [3.65, 4.19]}, "r²SCAN+rVV10_upward_field_MV_per_cm": -3.1}, "r²SCAN+rVV10_surroundings": {"the_emptied_site": {"height_above_the_bottom_cation_plane_A": 3.76, "its_nearest_atoms_before_A": "Zr 2.13; Zr 2.13; Hf 2.23; Hf 2.26; O 2.55; O 2.55; O 2.56; O 2.62", "and_after_A": "Zr 2.09; Zr 2.10; Hf 2.22; Hf 2.33; O 2.46; O 2.46; O 2.51; O 2.55"}, "electrons_that_the_electrode's_own_atoms_gain_at_the_bottom_and_top_by_Bader": [0.01, -0.01], "cation_planes_from_the_bottom": {"height_A": [0.0, 2.48, 5.02, 7.54, 10.07, 12.61, 15.12, 17.43], "cations'_offset_above_their_layer's_anions_A": [null, 0.25, 0.26, 0.26, 0.26, 0.26, 0.18, null], "that_offset_in_the_bulk_A": [0.29, 0.29, 0.29, 0.29, 0.29, 0.29, 0.29, 0.29], "states_at_the_Fermi_level_per_eV_and_cation": [0.24, 0.015, 0.0027, 0.00041, 0.0013, 0.016, 0.061, 0.33], "cations'_mean_Bader_charge_e": [2.19, 2.54, 2.58, 2.67, 2.67, 2.63, 2.54, 1.96], "that_offset_without_the_defect_A": [null, 0.25, 0.26, 0.26, 0.26, 0.26, 0.18, null], "the_defect's_shift_of_the_bands_against_the_Fermi_level_eV": [-0.01, 0.07, 0.09, -0.01, -0.01, -0.02, -0.01, 0.0]}}, "r²SCAN+rVV10_structure": {"formula": "O95Hf24Zr24Ti40N30", "cell_A": [[5.245, 0.0, 0.0], [0.005, 15.105, 0.0], [0.861, -7.649, 29.91]], "only_these_atoms_are_printed": "those within 4.5 Å of the defect", "the_emptied_site_x_y_z_A": [3.9, 13.54, 3.76], "atoms_x_y_z_A": "Hf 5.10 14.97 -0.03; Zr 2.64 12.50 0.08; O 0.91 11.43 0.78; O 3.55 10.90 0.84; O 3.47 0.76 0.85; O 1.47 13.88 1.11; O 4.14 13.54 1.31; Hf 0.27 12.49 2.45; Zr 2.87 9.86 2.52; Zr 2.81 14.88 2.56; O 2.06 11.59 3.20; O 1.91 1.47 3.25; O 4.56 0.80 3.27; O 4.63 10.92 3.33; O 1.19 13.87 3.73; Hf 5.12 14.91 5.00; Zr 2.50 2.48 5.00; Zr 2.55 12.56 5.02; Hf 5.15 9.86 5.06; O 3.39 10.84 5.75; O 0.75 1.48 5.76; O 3.39 0.80 5.76; O 0.78 11.53 5.77; O 4.11 13.50 6.21; O 1.46 13.92 6.27; Hf 0.24 12.56 7.53; Zr 2.84 14.91 7.54"}, "run_times": ["r²SCAN+rVV10 relaxation of the film's bulk crystal in VASP (12 atoms): 974 s on 32 vCPUs (AMD EPYC).", "r²SCAN+rVV10, PBEsol, LDA, RPBE, TASK band edges of the film's bulk crystal in VASP (12 atoms): 110 s on 32 vCPUs (AMD EPYC).", "HSE06 band edges of the film's bulk crystal in VASP (12 atoms): 2,856 s on 32 vCPUs (AMD EPYC).", "r²SCAN+rVV10 Berry phases and PBEsol optical permittivity of the film's bulk crystal in VASP (12 atoms): 1,084 s on 32 vCPUs (AMD EPYC).", "r²SCAN+rVV10 relaxation of an electrode's bulk crystal in VASP (8 atoms): 752 s on 16 vCPUs (AMD EPYC).", "r²SCAN+rVV10 relaxation and single points of a molecule in VASP (2 atoms): 313 s on 16 vCPUs (AMD EPYC).", "search for an interface's structure with the learned potential PET-MAD, 2 runs (142 atoms): 795 to 835 s each on 32 vCPUs (AMD EPYC).", "first relaxation of a capacitor with the learned potential PET-MAD, 8 runs (178 to 214 atoms): 18 to 47 s each on 8 vCPUs (AMD EPYC, Intel Xeon).", "r²SCAN+rVV10 relaxation of a capacitor in VASP, with steps from PET-MAD, 16 runs (178 to 214 atoms): 3,230 to 10,712 s each on 32 vCPUs (AMD EPYC, Intel Xeon).", "search for a defect's site with the learned potential PET-MAD, 2 runs (214 atoms): 144 to 216 s each on 32 vCPUs (AMD EPYC).", "r²SCAN+rVV10 single point of a capacitor in VASP, with Bader charges by critic2, 2 runs (213 to 214 atoms): 2,125 to 2,504 s each on 32 vCPUs (AMD EPYC, Intel Xeon).", "PBEsol, LDA, RPBE single points of a capacitor in VASP, 2 runs (213 to 214 atoms): 2,517 to 2,857 s each on 32 vCPUs (Intel Xeon).", "PBEsol single point of a capacitor in VASP, 2 runs (213 to 214 atoms): 2,498 to 3,536 s each on 32 vCPUs (AMD EPYC).", "r²SCAN+rVV10 single point of a capacitor with spin in VASP, 2 runs (213 to 214 atoms): 4,741 to 5,934 s each on 32 vCPUs (AMD EPYC).", "tighter r²SCAN+rVV10 single point of a capacitor with spin in VASP (213 atoms): 7,897 s on 32 vCPUs (AMD EPYC).", "TASK single point of a capacitor in VASP (214 atoms): 1,863 s on 32 vCPUs (AMD EPYC).", "r²SCAN+rVV10 band edges and Berry phase of a crystal that repeats the film's middle in VASP (12 atoms): 80 s on 32 vCPUs (AMD EPYC)."]}